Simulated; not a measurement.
{"formula": "Y3ONTe2", "space_group": "Pnma", "property": "phonon spectrum", "method": {"name": "harmonic phonons by finite displacements in r²SCAN", "program": "The DFT code for the forces and phonopy 4.13 for the interpolation, with our own scripts for the force constants and sums", "known_error": "In our tests of r²SCAN on insulators without moments, the highest optical frequency at Γ, without any longitudinal shift, was typically 1.3% from the measured one (91 crystals) and the entropy at 298 K 1.2% (62), with nine in ten within about 6 and 4%, but one soft polar mode was 30% too low."}, "notes": ["The force constants are from frozen waves at 8 distinct wavevectors, on a superlattice that is at least 8 Å across.", "The LO–TO splitting is from Born charges and ε∞ found by perturbation theory with r²SCAN.", "The optical frequencies at Γ are without the shift of the longitudinal modes.", "On a superlattice under 10 Å across the displacements may be off by 5% or more, since it has few of the long waves on which they rest.", "The sums over the modes are given whether or not the crystal survives to each temperature, and leave out anharmonicity and thermal expansion.", "An instability between the calculated wavevectors could be missed, as could a weak one to a uniform strain.", "The Debye temperature is that of a Debye spectrum with the same mean frequency, and can lie far from the usual one, which rests on the sound waves.", "The dispersion's lines are in the reciprocal axes of the conventional cell, and run from Γ up to the wave that doubles the primitive cell. A point with * is interpolated, which is least sure for the lowest branches, and can make a real mode imaginary. At ζ = 0 the longitudinal modes have their shift for that direction. On a superlattice under 10 Å across, a low mode with * can be off by half or more, as one was in our test of HfVGe.", "Wavevectors q are in the reciprocal axes of the conventional cell.", "The values leave out spin–orbit coupling.", "The remaining notes are on the crystal's structure and ground state.", "The gap in r²SCAN is typically 20 to 30% too narrow, by our tests."], "values": {"has_imaginary_modes": false, "highest_frequency_cm-1": 634, "optical_frequencies_at_gamma_cm-1": [31, 49, 49, 55, 58, 59, 62, 64, 70, 71, 77, 77, 79, 84, 84, 84, 89, 89, 90, 92, 92, 95, 95, 101, 102, 104, 107, 108, 111, 121, 124, 128, 128, 130, 133, 135, 136, 139, 141, 147, 149, 157, 157, 157, 162, 175, 180, 189, 197, 197, 201, 222, 224, 228, 233, 235, 246, 347, 349, 352, 353, 368, 378, 394, 397, 422, 432, 433, 444, 445, 450, 474, 474, 484, 506, 511, 521, 587, 590, 602, 624], "highest_longitudinal_frequency_at_gamma_cm-1": 634, "frequencies_at_zone_boundary_cm-1": {"q = (1/2, 0, 0)": [21, 21, 30, 30, 51, 51, 52, 52, 60, 60, 68, 68, 70, 70, 77, 77, 85, 85, 85, 85, 90, 90, 92, 92, 95, 95, 104, 104, 105, 105, 109, 109, 122, 122, 128, 128, 134, 134, 140, 140, 141, 141, 148, 148, 157, 157, 160, 160, 178, 178, 199, 199, 201, 201, 225, 225, 228, 228, 242, 242, 348, 348, 352, 352, 373, 373, 396, 396, 432, 432, 444, 444, 454, 454, 474, 474, 509, 509, 519, 519, 588, 588, 616, 616], "q = (0, 0, 1/2)": [32, 32, 33, 33, 40, 40, 51, 51, 60, 60, 68, 68, 72, 72, 76, 76, 86, 86, 88, 88, 89, 89, 95, 95, 99, 99, 104, 104, 105, 105, 114, 114, 121, 121, 128, 128, 133, 133, 135, 135, 139, 139, 149, 149, 157, 157, 165, 165, 176, 176, 188, 188, 198, 198, 225, 225, 233, 233, 243, 243, 348, 348, 353, 353, 379, 379, 395, 395, 433, 433, 439, 439, 448, 448, 474, 474, 505, 505, 521, 521, 598, 598, 629, 629], "q = (1/2, 0, 1/2)": [35, 35, 38, 38, 40, 40, 42, 42, 69, 69, 71, 71, 75, 75, 76, 76, 80, 80, 87, 87, 88, 88, 91, 91, 101, 101, 102, 102, 104, 104, 115, 115, 118, 118, 130, 130, 135, 135, 135, 135, 138, 138, 149, 149, 157, 157, 161, 161, 179, 179, 192, 192, 197, 197, 224, 224, 237, 237, 239, 239, 348, 348, 353, 353, 373, 373, 395, 395, 433, 433, 441, 441, 447, 447, 474, 474, 510, 510, 522, 522, 601, 601, 620, 620], "q = (0, 1/2, 0)": [62, 62, 63, 63, 75, 75, 76, 76, 83, 83, 86, 86, 90, 90, 92, 92, 104, 104, 107, 107, 117, 117, 119, 119, 121, 121, 123, 123, 125, 125, 130, 130, 133, 133, 135, 135, 144, 144, 150, 150, 155, 155, 158, 158, 164, 164, 170, 170, 192, 192, 194, 194, 229, 229, 234, 234, 248, 248, 249, 249, 338, 338, 341, 341, 360, 360, 361, 361, 395, 395, 397, 397, 493, 493, 493, 493, 541, 541, 552, 552, 580, 580, 582, 582], "q = (1/2, 1/2, 0)": [62, 62, 62, 62, 76, 76, 76, 76, 85, 85, 85, 85, 88, 88, 88, 88, 112, 112, 112, 112, 116, 116, 116, 116, 120, 120, 120, 120, 127, 127, 127, 127, 134, 134, 134, 134, 147, 147, 147, 147, 156, 156, 156, 156, 169, 169, 169, 169, 190, 190, 190, 190, 233, 233, 233, 233, 248, 248, 248, 248, 339, 339, 339, 339, 360, 360, 360, 360, 396, 396, 396, 396, 493, 493, 493, 493, 546, 546, 546, 546, 582, 582, 582, 582], "q = (0, 1/2, 1/2)": [63, 63, 65, 65, 77, 77, 78, 78, 83, 83, 83, 83, 89, 89, 91, 91, 104, 104, 106, 106, 116, 116, 117, 117, 119, 119, 121, 121, 127, 127, 130, 130, 136, 136, 137, 137, 146, 146, 149, 149, 155, 155, 156, 156, 167, 167, 167, 167, 191, 191, 196, 196, 232, 232, 233, 233, 248, 248, 248, 248, 338, 338, 339, 339, 358, 358, 362, 362, 396, 396, 398, 398, 489, 489, 491, 491, 545, 545, 556, 556, 578, 578, 582, 582], "q = (1/2, 1/2, 1/2)": [64, 64, 64, 64, 78, 78, 78, 78, 83, 83, 83, 83, 89, 89, 89, 89, 111, 111, 111, 111, 113, 113, 113, 113, 121, 121, 121, 121, 127, 127, 127, 127, 136, 136, 136, 136, 148, 148, 148, 148, 155, 155, 155, 155, 168, 168, 168, 168, 192, 192, 192, 192, 233, 233, 233, 233, 248, 248, 248, 248, 339, 339, 339, 339, 360, 360, 360, 360, 397, 397, 397, 397, 490, 490, 490, 490, 550, 550, 550, 550, 580, 580, 580, 580]}, "dispersion_cm-1": {"(ζ, 0, 0)": {"ζ = 0": [0, 0, 0, 31, 49, 49, 55, 58, 59, 62, 64, 70, 71, 77, 79, 79, 84, 84, 85, 89, 89, 90, 92, 92, 95, 95, 101, 102, 104, 107, 108, 111, 121, 126, 128, 128, 130, 133, 135, 139, 141, 147, 149, 152, 157, 157, 157, 162, 175, 180, 197, 197, 200, 202, 222, 224, 228, 233, 236, 246, 347, 349, 352, 353, 368, 379, 394, 397, 432, 433, 444, 445, 450, 458, 474, 474, 506, 511, 514, 521, 587, 590, 609, 624], "ζ = 1/4*": [11, 16, 27, 28, 43, 50, 54, 59, 61, 62, 65, 70, 72, 76, 77, 77, 80, 84, 85, 88, 90, 91, 91, 91, 96, 96, 101, 103, 106, 106, 108, 110, 119, 125, 128, 129, 133, 134, 134, 139, 141, 148, 148, 149, 157, 157, 158, 161, 176, 179, 197, 199, 200, 202, 223, 224, 228, 232, 238, 245, 348, 349, 352, 353, 369, 377, 394, 397, 432, 433, 444, 445, 451, 456, 474, 474, 507, 512, 515, 521, 587, 590, 611, 622], "ζ = 1/2": [21, 21, 30, 30, 51, 51, 52, 52, 60, 60, 68, 68, 70, 70, 77, 77, 85, 85, 85, 85, 90, 90, 92, 92, 95, 95, 104, 104, 105, 105, 109, 109, 122, 122, 128, 128, 134, 134, 140, 140, 141, 141, 148, 148, 157, 157, 160, 160, 178, 178, 199, 199, 201, 201, 225, 225, 228, 228, 242, 242, 348, 348, 352, 352, 373, 373, 396, 396, 432, 432, 444, 444, 454, 454, 474, 474, 509, 509, 519, 519, 588, 588, 616, 616]}, "(0, ζ, 0)": {"ζ = 0": [0, 0, 0, 31, 49, 49, 55, 58, 59, 62, 64, 70, 77, 77, 78, 79, 84, 84, 85, 89, 89, 90, 92, 93, 95, 95, 101, 102, 104, 107, 108, 111, 121, 124, 128, 128, 130, 135, 136, 139, 141, 145, 147, 157, 157, 157, 157, 162, 175, 180, 189, 197, 197, 201, 222, 224, 228, 233, 235, 246, 347, 349, 353, 368, 378, 394, 397, 410, 422, 433, 444, 445, 450, 474, 474, 478, 484, 506, 511, 521, 587, 590, 602, 624], "ζ = 1/4*": [44, 45, 55, 57, 62, 67, 67, 71, 73, 76, 80, 80, 81, 82, 89, 91, 92, 92, 94, 95, 100, 103, 103, 104, 106, 107, 109, 112, 115, 115, 117, 119, 120, 126, 126, 133, 144, 147, 153, 155, 159, 161, 162, 163, 170, 175, 175, 178, 179, 180, 186, 192, 203, 210, 222, 224, 232, 232, 239, 247, 337, 338, 352, 354, 371, 375, 375, 382, 417, 418, 424, 430, 465, 491, 493, 498, 505, 511, 545, 545, 571, 584, 586, 590], "ζ = 1/2": [62, 62, 63, 63, 75, 75, 76, 76, 83, 83, 86, 86, 90, 90, 92, 92, 104, 104, 107, 107, 117, 117, 119, 119, 121, 121, 123, 123, 125, 125, 130, 130, 133, 133, 135, 135, 144, 144, 150, 150, 155, 155, 158, 158, 164, 164, 170, 170, 192, 192, 194, 194, 229, 229, 234, 234, 248, 248, 249, 249, 338, 338, 341, 341, 360, 360, 361, 361, 395, 395, 397, 397, 493, 493, 493, 493, 541, 541, 552, 552, 580, 580, 582, 582]}, "(0, 0, ζ)": {"ζ = 0": [0, 0, 0, 31, 49, 49, 55, 58, 59, 62, 64, 70, 71, 77, 79, 84, 84, 84, 85, 89, 90, 92, 92, 95, 95, 100, 101, 102, 104, 107, 108, 111, 124, 124, 128, 130, 133, 135, 136, 138, 139, 141, 147, 149, 157, 157, 157, 162, 175, 180, 189, 197, 197, 201, 222, 224, 228, 233, 235, 246, 347, 349, 352, 353, 378, 379, 394, 397, 422, 432, 433, 445, 450, 474, 474, 484, 484, 511, 517, 521, 587, 602, 624, 634], "ζ = 1/4*": [16, 17, 29, 33, 46, 47, 48, 49, 62, 64, 69, 69, 72, 74, 78, 80, 83, 85, 85, 89, 91, 91, 92, 97, 98, 98, 103, 103, 105, 106, 111, 111, 122, 123, 127, 131, 134, 134, 135, 135, 139, 140, 148, 149, 157, 157, 161, 163, 174, 185, 185, 191, 194, 202, 224, 225, 230, 234, 238, 246, 348, 349, 352, 353, 378, 379, 394, 396, 426, 432, 433, 444, 446, 468, 474, 474, 492, 513, 518, 521, 591, 601, 626, 633], "ζ = 1/2": [32, 32, 33, 33, 40, 40, 51, 51, 60, 60, 68, 68, 72, 72, 76, 76, 86, 86, 88, 88, 89, 89, 95, 95, 99, 99, 104, 104, 105, 105, 114, 114, 121, 121, 128, 128, 133, 133, 135, 135, 139, 139, 149, 149, 157, 157, 165, 165, 176, 176, 188, 188, 198, 198, 225, 225, 233, 233, 243, 243, 348, 348, 353, 353, 379, 379, 395, 395, 433, 433, 439, 439, 448, 448, 474, 474, 505, 505, 521, 521, 598, 598, 629, 629]}}, "density_of_states": {"bin_width_cm-1": 40, "percent_of_modes": [1, 13, 22, 16, 11, 6, 3, 0, 4, 6, 3, 3, 4, 3, 4, 1]}, "mean_frequency_cm-1": 223, "mean_frequency_by_element_cm-1": {"Y": 162, "O": 413, "N": 468, "Te": 97}, "debye_temperature_of_the_mean_frequency_K": 427, "widest_gap_cm-1": 87, "branch_groups": [{"branches": 60, "range_cm-1": [0, 249], "kinetic_energy_percent": {"Y": 58, "Te": 40}}, {"branches": 20, "range_cm-1": [336, 557], "kinetic_energy_percent": {"O": 53, "N": 42}}, {"branches": 4, "range_cm-1": [568, 634], "kinetic_energy_percent": {"N": 74, "O": 21}}], "zero_point_energy_meV_per_atom": 41.4, "vibrational_free_energy_meV_per_atom": {"50 K": 41, "100 K": 37, "200 K": 19, "298 K": -9, "600 K": -134, "1000 K": -359}, "vibrational_entropy_J_per_K_mol_atoms": {"50 K": 3.8, "100 K": 11.2, "200 K": 22.9, "298 K": 31.2, "600 K": 47.4, "1000 K": 59.9}, "isochoric_heat_capacity_J_per_K_mol_atoms": {"50 K": 7.3, "100 K": 13.9, "200 K": 19.6, "298 K": 22.0, "600 K": 24.1, "1000 K": 24.6}, "isochoric_specific_heat_at_298_K_J_per_g_K": 0.279, "mean_on_site_force_constant_N_per_m": {"Y": 168, "O": 171, "N": 191, "Te": 80}, "rms_displacement_along_one_axis_at_298_K_Å": {"Y": 0.084, "O": 0.085, "N": 0.085, "Te": 0.096}, "rms_displacement_along_one_axis_at_0_K_Å": {"Y": 0.039, "O": 0.055, "N": 0.055, "Te": 0.039}, "rms_displacement_by_axis_at_298_K_Å": {"Y": {"a": 0.087, "b": 0.083, "c": 0.084}, "O": {"a": 0.09, "b": 0.078, "c": 0.084}, "N": {"a": 0.092, "b": 0.082, "c": 0.08}, "Te": {"a": 0.089, "b": 0.095, "c": 0.105}}}, "structure": {"cell": {"a": 13.313, "b": 4.056, "c": 12.116}, "sites": [["Y", "4c", 0.0199, 0.25, 0.1193], ["Y", "4c", 0.1881, 0.25, 0.853], ["Y", "4c", 0.395, 0.25, 0.1164], ["O", "4c", 0.04, 0.25, 0.9336], ["N", "4c", 0.3688, 0.25, 0.2902], ["Te", "4c", 0.2718, 0.25, 0.5724], ["Te", "4c", 0.4328, 0.25, 0.8491]], "relaxed_in": "r²SCAN", "starting_structure": "a guess, made by putting other elements into another crystal's structure, and relaxing or resizing it with learned potentials"}, "ground_state": {"method": "r²SCAN", "program": "dft", "energy_above_hull_meV_per_atom": 0, "magnetic_order": "none"}, "notes_on_the_results": {"notes": ["The zone's boundary is listed only where a wave doubles the cell. The softest mode there has 49% of its kinetic energy on Te and 46% on Y, and moves the atoms mostly along b."]}, "run_times": {"this_property": ["r²SCAN single point, 115 runs: from 13 s (28 atoms, 48 k-points) to 2.4 min (56 atoms, 24 k-points) on 16 vCPUs, summing to 2.5 h.", "r²SCAN DFPT permittivity and Born charges with their ground state (28 atoms, 40 k-points, 120-point k-mesh for the density and further k-points of its own for the field's response): 8.6 min on 16 vCPUs (Intel Xeon).", "phonopy, phonon spectrum and thermal properties from given force constants (28 atoms): 8 s on 4 vCPUs (Intel Xeon).", "phonopy, phonon density of states from given force constants (28 atoms): 2 s on 4 vCPUs (Intel Xeon).", "phonopy, phonon dispersion from given force constants (28 atoms): 2 s on 4 vCPUs (Intel Xeon).", "Together these used 43 vCPU-hours."]}}